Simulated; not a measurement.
{"formula": "Ti5RhPt2", "space_group": "P-4m2", "property": "orbital make-up of the electronic states", "method": {"name": "r²SCAN, with Löwdin's projections of the states", "program": "our DFT code", "known_error": "In our tests on 61 crystals, our DFT code and VASP agreed within 0.05 eV on a centre and 1 point on a share nine times in ten, but another choice of orbitals often changes a share by 10 to 60% of itself, and typically moves a centre by 0.1 eV, or by 0.3 for an early metal's d and 0.7 for a metal's p."}, "notes": ["Our DFT code projects the states on free atoms' orbitals, made orthogonal by Löwdin's method, and our own script averages over energy, so counts and shares are approximate.", "A shell's centre is the mean energy of the middle 80% of its filled states, over all its element's atoms, and its marks are the means around their 10% and 90% points. Its count includes its share of the bonds, so a formally empty shell has one too.", "Energies are from the Fermi level, and states are counted down to −12 eV, or −17 for Ti 3d. A shell may have gaps between its marks, so its centre is a mean and needn't be a level. Weight in a distant band can pull a mark far out, and the centre too.", "Densities of states are of both spins, and are converged to about 5%, except beside narrow peaks and in dips. Those at the Fermi level are averaged over about 0.1 eV, so beside a steep edge they take in its tail.", "The rest of the states lies in shells that aren't named, such as most elements' outer s, or in no orbital, as between the atoms. Most metals' empty p shells aren't projected on, so their neighbours' counts and shares take in part of that weight.", "These states are calculated without spin–orbit coupling, which would split Pt 5d."], "values": {"filled_shells": {"Ti 3d": {"electrons_per_atom": 2.9, "centre_eV": -1.72, "lower_mark_eV": -4.7, "upper_mark_eV": -0.3}, "Rh 4d": {"electrons_per_atom": 8.3, "centre_eV": -2.94, "lower_mark_eV": -5.0, "upper_mark_eV": -1.5}, "Pt 5d": {"electrons_per_atom": 8.8, "centre_eV": -4.27, "lower_mark_eV": -5.0, "upper_mark_eV": -2.4}}, "states_at_the_fermi_level_per_eV_per_atom": 0.67, "mean_states_per_eV_per_atom_in_ranges_from_the_fermi_level": {"−1.5 to 0 eV": 0.95, "−0.3 to 0 eV": 0.84, "0 to 0.3 eV": 0.61, "0 to 1.5 eV": 0.96}, "shares_at_the_fermi_level_percent": {"Ti 3d": 76, "Pt 5d": 7, "Rh 4d": 6, "the rest": 11}, "states_at_the_fermi_level_per_eV_per_atom_of_its_element": {"Ti 3d": 0.81, "Rh 4d": 0.31, "Pt 5d": 0.17}}, "structure": {"cell": {"a": 4.97, "c": 4.986}, "sites": [["Ti", "1a", 0, 0, 0], ["Ti", "4k", 0.2516, 0.5, 0.2642], ["Rh", "1d", 0, 0, 0.5], ["Pt", "2g", 0, 0.5, 0.7753]], "relaxed_in": "r²SCAN", "starting_structure": "a guess, made by putting other elements into another crystal's structure, and relaxing or resizing it with learned potentials"}, "ground_state": {"method": "r²SCAN", "program": "our DFT code", "energy_above_hull_meV_per_atom": 0, "magnetic_order": "none"}, "notes_on_the_results": {"notes": ["Within 1.5 eV of the Fermi level the density of states, per eV and atom and averaged over about 0.1 eV, is highest (1.62) at +0.85 eV. It stays above half of that from +0.53 to +1.28 eV. Within 1.5 eV of the Fermi level it is lowest (0.57) at +0.30 eV."]}, "run_times": {"this_property": ["Our DFT code, r²SCAN single point with density of states (8 atoms, 7×7×7 k-mesh, 13×13×13 k-mesh for the density of states): 1.9 min on 4 vCPUs (AMD EPYC)."]}}